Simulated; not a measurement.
{"material": "Pm-3m ZrRu(100) on R-3 CrBr₃(0001)", "family": "metals on semiconductors and insulators", "design": {"substrate": "CrBr3", "film": "ZrRu", "fit": 1}, "method": "One abrupt interface between two stoichiometric slabs in vacuum, at 0 K, with the film strained to the substrate. Indices are on the axes of each space group's standard setting. Each crystal was relaxed beforehand in r²SCAN+rVV10 in VASP. The learned potential PET-MAD ranked its faces and endings, and with D3 chose the arrangement, and but for magnetic metals and some other magnets set the film's thinning and inner displacements and each slab's far face, which DFT holds as they are. r²SCAN+rVV10 in our DFT code (PAW, 480 eV, dipole correction) relaxed up to 6 Å on each side of the interface, and the same atoms of each slab alone, for up to three pairs of endings. The values are those of the pair with the highest work of separation less the cost of its two cuts, which is the potential's less what the bare slabs gain in DFT. Band edges are those of the unstrained bulk crystals in HSE06, plus any spin–orbit shift from r²SCAN in VASP, lined up by the atoms' potentials in each slab's middle, and followed to the interface along any field there.", "check_against_measurements": {"summary": "The barriers were compared with published measurements on 249 pairs, whatever face was measured and with a pair's two barriers related by its measured gap, and were 0.45 eV off for electrons and 0.53 for holes (root mean square), with the largest misses on wide gaps. Their differences between two substrates under one metal beat predicting none, though for electrons only narrowly without the gaps of over 5 eV, but those between two metals on one substrate didn't: they were 0.44 eV off against 0.38, though 70% of those measured at 0.2 eV or more had the right sign. The works were compared with those of 62 pairs, mostly from liquid drops on ceramics or glass and then raised by 28% (the median by which the solid metals' calculated surface energies exceed their liquids' measured surface tensions), and were 0.76 J/m² too high on average, most of all on nitrides, SiC and diamond, and their differences were worse than predicting none (1.04 against 0.54 J/m²). The dipole is unchecked. Where two metals' barriers were calculated to differ by 0.65 eV or more, the measured difference was typically a third of that, so a ranking of metals is the calculation's, and may not hold in real contacts. The 25 electron barriers that were calculated at 0.6 eV or less, with 1.5 eV or more for holes, were 0.5 eV too low on average. About a fifth of the library was added after this comparison: most of its magnets, ordered alloys and semimetals, every crystal of over 24 atoms, and those with Pr, Nd or a noble gas. Eleven electron barriers with those metals, seven of them Cr's, were then 0.77 eV off, or 0.43 without Cr on BN, which was 2.2 eV too low. Three more were stopped unfinished.", "properties": {"electron barrier": {"bar": "missed, with an error in a change of substrate of 0.63 eV, against a bar of 0.40 and 1.31 for predicting no change", "least_change_taken_as_resolved": "0.65 eV"}, "hole barrier": {"bar": "missed, with an error in a change of substrate of 0.80 eV, against a bar of 0.40 and 1.71 for predicting no change", "least_change_taken_as_resolved": "0.8 eV"}}, "failed": {"a barrier's change between two metals on one substrate": "an error of 0.44 eV, against a bar of 0.40 and 0.38 for predicting no change", "work of separation": "an error in a change of 1.04 J/m², against a bar of 0.45 and 0.54 for predicting no change"}}, "known_limit": "Against measurements of liquid metals on crystals with a gap, this method's works of separation did worse than predicting no change. They are those of ideal, clean faces, and can be many times the measured ones, above all on diamond, SiC and nitrides. Our DFT code often warns that a k-mesh, which is shifted off Γ, lacks the crystal's symmetry. For 107 bulk crystals with that warning, the HSE06 gaps were within 0.1 eV of VASP's. Its effect on the slabs is untested.", "warnings": ["HSE06 can miss a magnet's gap by over 1 eV. It makes those of iron(III)'s and chromium(III)'s oxides too wide, and those of manganese(II)'s compounds too narrow.", "Nothing tests how far the two crystals would react in time, or whether this interface could be grown. Other faces, endings or oxygen contents can give very different values."], "substrate": {"formula": "CrBr3", "space_group": "R-3", "lattice_lengths_A": [6.324, 6.324, 18.365], "face": "(0001)", "cells_in_the_ending": 1, "outer_planes_before_relaxing": "Br₃, Cr₂ at 1.4 Å, Br₃ at 2.9 Å", "on_the_relaxed_bare_face": "each element's outermost atom lies at a depth of 0.0 Å for Br and 1.4 Å for Cr", "hse06_gap_eV": 3.0, "r2scan_rvv10_gap_without_spin_orbit_coupling_eV": 2.02, "spin_orbit_coupling_included": true, "bare_ionisation_energy_eV": 7.45, "bare_electron_affinity_eV": 4.45}, "film": {"formula": "ZrRu", "space_group": "Pm-3m", "lattice_lengths_A": [3.254, 3.254, 3.254], "face": "(100)", "cells_in_the_ending": 1, "outer_planes_before_relaxing": "Zr, Ru at 1.6 Å", "on_the_relaxed_bare_face": "each element's outermost atom lies at a depth of 0.0 Å for Zr and 1.5 Å for Ru", "note": "The lattice lengths are the unstrained crystal's, and the bare levels the strained film's.", "bare_work_function_eV": 4.27}, "fit": "10 cells of ZrRu(100) on 3 of CrBr₃(0001), with [001] along [1-210], in 103.9 Å² and 152 atoms; the film is strained by +1.0% and −2.8% in the plane and +0.4% along its normal", "values": {"electron_barrier_eV": 0.98, "hole_barrier_eV": 2.02, "work_of_separation_J_per_m2": 1.82, "shortest_distance_across_A": 2.68, "interface_dipole_eV": -1.16}, "standard_errors": {}, "definitions": {"electron_barrier_eV": "The substrate's conduction edge less the Fermi level.", "hole_barrier_eV": "The Fermi level less the substrate's valence edge.", "work_of_separation_J_per_m2": "The energy to part the interface into two relaxed slabs, with the film still strained.", "shortest_distance_across_A": "The shortest distance between an atom of the substrate and one of the film.", "interface_dipole_eV": "How far joining raises the film's levels against the substrate's, from where a common vacuum level puts them."}, "search": ["the learned potential PET-MAD, with D3's dispersion, relaxed 32 placings of 2 pairs of endings, and has a work of separation of 0.71 J/m² for this one", "CrBr₃ ends, before relaxing and in one cell of its face, in Br₃, Cr₂ at 1.4 Å, Br₃ at 2.9 Å", "ZrRu ends, before relaxing and in one cell of its face, in Zr, Ru at 1.6 Å", "the potential has no spin, and was given Al in place of Cr", "in the search, magnetic CrBr₃ kept its bulk's structure throughout"], "other_endings": ["in the same DFT with ZrRu ending in Ru, Zr at 1.6 Å, which ranks 0.61 J/m² behind: electron barrier 0.79 eV, hole barrier 2.21 eV, dipole −1.21 eV and work of separation 1.31 J/m², with a bare work function of 4.03 eV for ZrRu and Ru–Br nearest across (its joined cell's furthest atom, of Ru, moved 0.26 Å)"], "bonding": "shortest distance across 2.68 Å (Zr–Br, the film's atom first); contacts within 1.17 times their covalent radii and 0.7 Å of both atoms' shortest: Zr–Br 13.5 per nm² at 2.68–3.28 Å", "magnetism": ["bulk CrBr₃ is ferromagnetic, with 3.0 µB on Cr and 3.0 µB for each formula unit, which came lowest from 8 collinear starts in VASP's r²SCAN before it was relaxed, though another nearly ties with it; longer and non-collinear orders weren't tried, and the real crystal's may differ", "in our DFT code's spheres, which differ from VASP's, its magnetic atoms nearest the interface have 3.4 µB on Cr, against 2.8 µB on Cr at the bare face; inside the slab they have 2.8 µB on Cr", "CrBr₃'s spin–orbit shifts are for one arbitrary direction of its spins", "with spins started as in the bulk, the joined cell has 60.6 µB, and its parts 54.0"], "moments_of_the_structures_atoms_bohr_magnetons": [-0.04, -0.04, -0.04, 2.85, 2.84, -0.04, -0.04, -0.04, -0.04, -0.04, -0.04, 2.85, 2.85, -0.03, -0.04, -0.04, -0.05, -0.0, -0.01, 3.43, 3.45, 0.01, 0.01, -0.01, -0.04, -0.04, -0.04, 2.85, 2.84, -0.04, -0.04, -0.04, -0.04, -0.04, -0.04, 2.85, 2.85, -0.04, -0.03, -0.04, 0.0, -0.03, -0.05, 3.44, 3.41, -0.01, -0.01, 0.01, -0.04, -0.04, -0.04, 2.85, 2.84, -0.04, -0.04, -0.04, -0.04, -0.04, -0.04, 2.85, 2.85, -0.04, -0.04, -0.04, -0.0, -0.0, 0.01, 3.45, 3.42, -0.0, 0.01, -0.01, -0.0, 0.0, 0.0, -0.0, -0.0, -0.0, -0.0, 0.04, 0.0, 0.0, 0.0, -0.0, -0.0, 0.0, 0.0, 0.04, -0.0, 0.0, 0.0, -0.0, -0.0, 0.0, 0.01, 0.05, -0.0, 0.0, 0.0, -0.0, -0.0, -0.0, 0.01, 0.06, 0.0, 0.0, 0.0, -0.0, 0.0, -0.0, 0.01, 0.04, -0.0, 0.0, 0.0, -0.0, -0.0, -0.0, 0.0, 0.05, -0.0, 0.0, -0.0, -0.0, 0.0, 0.0, 0.01, 0.09, -0.0, 0.0, 0.0, -0.0, -0.0, -0.0, 0.01, 0.07, -0.0, 0.0, -0.0, -0.0, 0.0, -0.0, 0.02, 0.05, -0.0, 0.0, 0.0, -0.0, -0.0, -0.0, 0.01, 0.04], "structure": {"cell_A": [[6.324, 0.0, 0.0], [-3.162, 16.431, 0.0], [0.0, 0.0, 43.2]], "symbols": "Br Br Br Cr Cr Br Br Br Br Br Br Cr Cr Br Br Br Br Br Br Cr Cr Br Br Br Br Br Br Cr Cr Br Br Br Br Br Br Cr Cr Br Br Br Br Br Br Cr Cr Br Br Br Br Br Br Cr Cr Br Br Br Br Br Br Cr Cr Br Br Br Br Br Br Cr Cr Br Br Br Ru Zr Ru Zr Ru Zr Ru Zr Ru Zr Ru Zr Ru Zr Ru Zr Ru Zr Ru Zr Ru Zr Ru Zr Ru Zr Ru Zr Ru Zr Ru Zr Ru Zr Ru Zr Ru Zr Ru Zr Ru Zr Ru Zr Ru Zr Ru Zr Ru Zr Ru Zr Ru Zr Ru Zr Ru Zr Ru Zr Ru Zr Ru Zr Ru Zr Ru Zr Ru Zr Ru Zr Ru Zr Ru Zr Ru Zr Ru Zr", "substrate_atoms": 72, "positions_from_the_learned_potential_A": [[1.12, 1.92, 7.06], [4.1, 0.0, 7.06], [4.27, 3.55, 7.06], [0.0, 3.65, 8.49], [3.16, 1.83, 8.5], [2.05, 3.55, 9.93], [-0.94, 5.47, 9.93], [5.22, 1.93, 9.93], [4.28, 0.1, 13.18], [4.1, 3.66, 13.18], [1.11, 1.72, 13.18], [3.16, 1.83, 14.61], [3.16, 5.48, 14.62], [5.21, 1.73, 16.05], [2.22, 3.65, 16.05], [2.05, 0.1, 16.05], [4.28, 3.75, 19.3], [0.94, 1.83, 19.3], [1.11, 5.37, 19.3], [0.0, 0.0, 20.73], [-0.0, 3.65, 20.74], [5.21, 5.38, 22.17], [5.39, 1.82, 22.17], [2.05, 3.75, 22.17], [4.28, 7.4, 7.06], [0.94, 5.48, 7.06], [1.11, 9.03, 7.06], [3.16, 9.13, 8.49], [-0.0, 7.3, 8.5], [-1.12, 9.03, 9.93], [2.22, 10.95, 9.93], [2.05, 7.41, 9.93], [1.12, 5.57, 13.18], [0.94, 9.13, 13.18], [4.27, 7.2, 13.18], [0.0, 7.3, 14.61], [-0.0, 10.95, 14.62], [2.05, 7.21, 16.05], [-0.94, 9.12, 16.05], [5.22, 5.58, 16.05], [1.12, 9.23, 19.3], [4.1, 7.31, 19.3], [-2.05, 10.85, 19.3], [3.16, 5.48, 20.73], [3.16, 9.13, 20.74], [2.05, 10.86, 22.17], [2.22, 7.3, 22.17], [-1.11, 9.23, 22.17], [1.12, 12.88, 7.06], [4.1, 10.96, 7.06], [-2.05, 14.5, 7.06], [0.0, 14.61, 8.49], [3.16, 12.78, 8.5], [2.05, 14.51, 9.93], [-0.94, 16.43, 9.93], [-1.11, 12.88, 9.93], [-2.05, 11.05, 13.18], [-2.22, 14.61, 13.18], [1.11, 12.68, 13.18], [3.16, 12.78, 14.61], [3.16, 16.43, 14.62], [-1.12, 12.68, 16.05], [2.22, 14.6, 16.05], [2.05, 11.06, 16.05], [-2.05, 14.7, 19.3], [0.94, 12.78, 19.3], [1.11, 16.33, 19.3], [0.0, 10.95, 20.73], [-0.0, 14.61, 20.74], [-1.12, 16.33, 22.17], [-0.94, 12.77, 22.17], [2.05, 14.71, 22.17], [3.61, 12.33, 36.14], [2.03, 10.69, 34.87], [3.61, 12.34, 33.13], [2.03, 10.7, 31.56], [3.6, 12.34, 29.89], [2.02, 10.7, 28.3], [3.59, 12.34, 26.57], [1.9, 10.76, 25.0], [0.44, 12.33, 36.14], [-1.14, 10.69, 34.87], [0.44, 12.34, 33.13], [-1.14, 10.7, 31.56], [0.44, 12.34, 29.89], [-1.14, 10.69, 28.28], [0.43, 12.34, 26.59], [-1.28, 10.54, 24.93], [-2.72, 15.62, 36.14], [2.03, 13.98, 34.87], [-2.72, 15.62, 33.13], [2.03, 13.98, 31.56], [-2.72, 15.63, 29.89], [2.03, 13.99, 28.3], [-2.71, 15.63, 26.58], [2.06, 14.18, 25.0], [0.44, 15.62, 36.14], [-1.14, 13.98, 34.87], [0.44, 15.62, 33.13], [-1.14, 13.98, 31.56], [0.45, 15.62, 29.89], [-1.14, 13.97, 28.29], [0.45, 15.62, 26.58], [-1.11, 13.75, 24.97], [0.44, 2.48, 36.14], [5.19, 0.83, 34.87], [0.44, 2.48, 33.13], [5.19, 0.84, 31.56], [0.44, 2.48, 29.89], [5.19, 0.85, 28.29], [0.44, 2.48, 26.59], [5.22, 1.09, 24.98], [3.61, 2.48, 36.14], [2.03, 0.83, 34.87], [3.61, 2.48, 33.13], [2.03, 0.84, 31.56], [3.6, 2.48, 29.89], [2.03, 0.83, 28.3], [3.59, 2.48, 26.58], [2.06, 0.65, 25.0], [0.44, 5.76, 36.14], [5.19, 4.12, 34.87], [0.44, 5.77, 33.13], [5.19, 4.13, 31.56], [0.45, 5.77, 29.89], [5.18, 4.13, 28.29], [0.45, 5.76, 26.6], [5.05, 4.32, 24.95], [3.61, 5.76, 36.14], [2.03, 4.12, 34.87], [3.61, 5.77, 33.13], [2.03, 4.13, 31.56], [3.61, 5.77, 29.89], [2.02, 4.12, 28.3], [3.61, 5.77, 26.62], [1.89, 4.05, 25.0], [0.44, 9.05, 36.14], [-1.14, 7.41, 34.87], [0.44, 9.05, 33.13], [-1.14, 7.41, 31.56], [0.45, 9.06, 29.89], [-1.12, 7.41, 28.28], [0.46, 9.06, 26.6], [-0.9, 7.45, 24.93], [3.61, 9.05, 36.14], [2.03, 7.41, 34.87], [3.61, 9.05, 33.13], [2.03, 7.41, 31.56], [3.61, 9.05, 29.89], [2.04, 7.41, 28.3], [3.62, 9.05, 26.61], [2.26, 7.4, 25.0]], "relaxed_positions_A": [[1.12, 1.92, 7.06], [4.1, 0.0, 7.06], [4.27, 3.55, 7.06], [0.0, 3.65, 8.49], [3.16, 1.83, 8.5], [2.05, 3.55, 9.93], [-0.94, 5.47, 9.93], [5.22, 1.93, 9.93], [4.28, 0.1, 13.18], [4.1, 3.66, 13.18], [1.11, 1.72, 13.18], [3.16, 1.83, 14.61], [3.16, 5.48, 14.62], [5.21, 1.73, 16.05], [2.22, 3.65, 16.05], [2.05, 0.1, 16.05], [4.21, 3.75, 19.38], [1.14, 1.72, 19.33], [0.95, 5.44, 19.27], [0.09, -0.09, 20.56], [0.0, 3.62, 20.61], [5.23, 5.64, 22.6], [5.19, 2.1, 22.55], [2.07, 3.64, 22.33], [4.28, 7.4, 7.06], [0.94, 5.48, 7.06], [1.11, 9.03, 7.06], [3.16, 9.13, 8.49], [0.0, 7.3, 8.5], [-1.12, 9.03, 9.93], [2.22, 10.95, 9.93], [2.05, 7.41, 9.93], [1.12, 5.57, 13.18], [0.94, 9.13, 13.18], [4.27, 7.2, 13.18], [0.0, 7.3, 14.61], [0.0, 10.95, 14.62], [2.05, 7.21, 16.05], [-0.94, 9.12, 16.05], [5.22, 5.58, 16.05], [0.98, 9.1, 19.25], [4.25, 7.33, 19.39], [-2.07, 10.88, 19.34], [3.09, 5.53, 20.65], [3.12, 9.12, 20.64], [2.09, 10.96, 22.27], [2.06, 7.32, 22.28], [-1.08, 9.08, 22.6], [1.12, 12.88, 7.06], [4.1, 10.96, 7.06], [-2.05, 14.5, 7.06], [0.0, 14.61, 8.49], [3.16, 12.78, 8.5], [2.05, 14.51, 9.93], [-0.94, 16.43, 9.93], [-1.11, 12.88, 9.93], [-2.05, 11.05, 13.18], [-2.22, 14.61, 13.18], [1.11, 12.68, 13.18], [3.16, 12.78, 14.61], [3.16, 16.43, 14.62], [-1.12, 12.68, 16.05], [2.22, 14.6, 16.05], [2.05, 11.06, 16.05], [-1.96, 14.43, 19.29], [1.17, 12.87, 19.25], [1.13, 16.67, 19.38], [0.06, 10.97, 20.55], [0.12, 14.64, 20.55], [-1.11, 16.22, 22.46], [-1.11, 12.55, 22.54], [2.07, 14.7, 22.34], [3.59, 12.33, 36.05], [2.01, 10.69, 34.77], [3.59, 12.34, 33.03], [2.01, 10.7, 31.47], [3.59, 12.34, 29.79], [2.01, 10.7, 28.21], [3.59, 12.35, 26.49], [2.0, 10.69, 24.99], [0.42, 12.33, 36.05], [-1.16, 10.69, 34.77], [0.42, 12.34, 33.03], [-1.15, 10.7, 31.47], [0.42, 12.34, 29.79], [-1.16, 10.7, 28.15], [0.42, 12.35, 26.49], [-1.16, 10.71, 24.79], [-2.74, 15.62, 36.05], [2.01, 13.98, 34.77], [-2.74, 15.62, 33.03], [2.01, 13.98, 31.47], [-2.73, 15.62, 29.79], [2.01, 13.98, 28.21], [-2.73, 15.63, 26.51], [2.01, 14.0, 24.98], [0.42, 15.62, 36.05], [-1.16, 13.98, 34.77], [0.42, 15.62, 33.03], [-1.15, 13.98, 31.47], [0.42, 15.62, 29.79], [-1.15, 13.98, 28.17], [0.42, 15.63, 26.51], [-1.15, 13.97, 24.84], [0.42, 2.47, 36.05], [5.17, 0.83, 34.77], [0.42, 2.48, 33.03], [5.17, 0.84, 31.47], [0.42, 2.48, 29.79], [5.17, 0.84, 28.2], [0.42, 2.47, 26.51], [5.18, 0.87, 24.93], [3.59, 2.47, 36.05], [2.01, 0.83, 34.77], [3.59, 2.48, 33.03], [2.01, 0.84, 31.47], [3.59, 2.48, 29.79], [2.01, 0.84, 28.21], [3.59, 2.47, 26.51], [2.01, 0.81, 24.97], [0.42, 5.76, 36.05], [5.17, 4.12, 34.77], [0.42, 5.76, 33.03], [5.17, 4.12, 31.47], [0.42, 5.77, 29.79], [5.17, 4.13, 28.17], [0.42, 5.76, 26.5], [5.16, 4.1, 24.82], [3.59, 5.76, 36.05], [2.01, 4.12, 34.77], [3.59, 5.76, 33.03], [2.01, 4.12, 31.47], [3.59, 5.77, 29.79], [2.01, 4.13, 28.22], [3.59, 5.76, 26.5], [2.0, 4.13, 25.0], [0.42, 9.05, 36.05], [-1.16, 7.4, 34.77], [0.42, 9.05, 33.03], [-1.15, 7.41, 31.47], [0.42, 9.05, 29.79], [-1.15, 7.41, 28.15], [0.42, 9.05, 26.5], [-1.15, 7.4, 24.8], [3.59, 9.05, 36.05], [2.01, 7.4, 34.77], [3.59, 9.05, 33.03], [2.01, 7.41, 31.47], [3.59, 9.05, 29.79], [2.01, 7.41, 28.22], [3.59, 9.06, 26.49], [2.02, 7.41, 25.01]], "largest_force_eV_per_A": 0.042}, "run_times": ["structure search with the learned potential PET-MAD and D3 (152 atoms): 168 s on 16 vCPUs (AMD EPYC).", "r²SCAN+rVV10 potentials and edges of a bulk crystal in our DFT code (8 atoms): 20 s on 16 vCPUs (Intel Xeon).", "HSE06 band edges of a bulk crystal in our DFT code (8 atoms): 19 s on 16 vCPUs (AMD EPYC).", "r²SCAN+rVV10 relaxation of a slab in our DFT code, 3 runs (152 atoms): 1,146 to 4,439 s each on 60 vCPUs (AMD EPYC, Intel Xeon).", "r²SCAN+rVV10 single point of a slab in our DFT code, 2 runs (152 atoms): 701 to 987 s each on 60 vCPUs (Intel Xeon).", "r²SCAN+rVV10 relaxation of a slab in our DFT code, 3 runs (72 to 80 atoms): 36 to 471 s each on 16 vCPUs (AMD EPYC, Intel Xeon).", "r²SCAN+rVV10 single point of a slab in our DFT code, 3 runs (72 to 80 atoms): 67 to 220 s each on 16 vCPUs (Intel Xeon)."]}